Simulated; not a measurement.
{"material": "Fm-3m Rb₂Se(111) on Pnnm FeSe₂(001)", "family": "junctions of semiconductors and insulators", "design": {"substrate": "FeSe2", "film": "Rb2Se", "fit": 1}, "method": "One abrupt interface between two stoichiometric slabs in vacuum, at 0 K, with the film strained to the substrate. Indices are on the axes of each space group's standard setting. Each crystal was relaxed beforehand in r²SCAN+rVV10 in VASP. The learned potential PET-MAD ranked its faces and endings, and with D3 chose the arrangement, and but for magnetic metals and some other magnets set the film's thinning and inner displacements and each slab's far face, which DFT holds as they are. r²SCAN+rVV10 in our DFT code (PAW, 480 eV, dipole correction) relaxed up to 6 Å on each side of the interface, and the same atoms of each slab alone, for up to three pairs of endings. The values are those of the pair with the highest work of separation less the cost of its two cuts, which is the potential's less what the bare slabs gain in DFT. Band edges are those of the unstrained bulk crystals in HSE06, plus any spin–orbit shift, lined up by the atoms' potentials in each slab's middle, and followed to the interface along any field there. The spin–orbit shifts of FeSe₂ and Rb₂Se are from r²SCAN in VASP.", "check_against_measurements": {"summary": "The valence offsets were compared with published measurements on 103 pairs, whatever face was measured, and the conduction offsets on 40, many of them derived from measured gaps. They were 0.91 and 0.93 eV off (root mean square). Half of the valence offsets were within 0.38 eV, but 19 missed by over 1 eV, and the worst by 3.9 eV. Sorted afterwards, those with a face that is said to be made neutral by a partly filled plane, or with a warning of a field, did no better than predicting no change, and those with a gap of over 6 eV were about 1.2 eV off. The work and the dipole are unchecked. About a fifth of the library was added after this comparison: most of its magnets, ordered alloys and semimetals, every crystal of over 24 atoms, and those with Pr, Nd or a noble gas.", "properties": {"valence offset": {"bar": "missed, with a mean error in a change of 0.92 eV, against a bar of 0.35 and 1.76 for predicting no change", "least_change_taken_as_resolved": "0.95 eV"}, "conduction offset": {"bar": "missed, with a mean error in a change of 0.70 eV, against a bar of 0.35 and 1.42 for predicting no change", "least_change_taken_as_resolved": "0.95 eV"}}}, "known_limit": "Our DFT code often warns that a k-mesh, which is shifted off Γ, lacks the crystal's symmetry. For 107 bulk crystals with that warning, the HSE06 gaps were within 0.1 eV of VASP's. Its effect on the slabs is untested.", "warnings": ["Nothing tests how far the two crystals would react in time, or whether this interface could be grown. Other faces, endings or oxygen contents can give very different values."], "caution": "Some of these results are doubtful; see the notes after them.", "substrate": {"formula": "FeSe2", "space_group": "Pnnm", "lattice_lengths_A": [4.77, 5.745, 3.572], "face": "(001)", "cells_in_the_ending": 1, "outer_planes_before_relaxing": "FeSe₂, FeSe₂ at 1.8 Å", "on_the_relaxed_bare_face": "each element's outermost atom lies at a depth of 0.0 Å for Se and 0.3 Å for Fe", "hse06_gap_eV": 1.55, "r2scan_rvv10_gap_without_spin_orbit_coupling_eV": 0.79, "spin_orbit_coupling_included": true, "bare_ionisation_energy_eV": 5.61, "bare_electron_affinity_eV": 4.06}, "film": {"formula": "Rb2Se", "space_group": "Fm-3m", "lattice_lengths_A": [7.993, 7.993, 7.993], "face": "(111)", "cells_in_the_ending": 1, "outer_planes_before_relaxing": "Rb, Se at 1.2 Å, Rb at 2.3 Å", "on_the_relaxed_bare_face": "each element's outermost atom lies at a depth of 0.0 Å for Rb and 1.2 Å for Se", "note": "The lattice lengths are the unstrained crystal's, and the bare levels the strained film's.", "hse06_gap_eV": 2.63, "r2scan_rvv10_gap_without_spin_orbit_coupling_eV": 2.12, "spin_orbit_coupling_included": true, "bare_ionisation_energy_eV": 3.4, "bare_electron_affinity_eV": 0.77}, "fit": "2 cells of Rb₂Se(111) on 2 of FeSe₂(001), with [10-1] along [010], in 54.8 Å² and 102 atoms; the film is strained by +1.7% and −2.5% in the plane and +0.5% along its normal", "values": {"valence_offset_eV": -0.51, "conduction_offset_eV": 0.57, "work_of_separation_J_per_m2": 0.37, "shortest_distance_across_A": 2.54, "interface_dipole_eV": -2.71, "alignment": "straddling (type I), with the lower conduction edge in FeSe₂ and the higher valence edge in FeSe₂"}, "standard_errors": {}, "definitions": {"valence_offset_eV": "The film's valence edge less the substrate's.", "conduction_offset_eV": "The film's conduction edge less the substrate's.", "work_of_separation_J_per_m2": "The energy to part the interface into two relaxed slabs, with the film still strained.", "shortest_distance_across_A": "The shortest distance between an atom of the substrate and one of the film.", "interface_dipole_eV": "How far joining raises the film's levels against the substrate's, from where a common vacuum level puts them."}, "search": ["the learned potential PET-MAD, with D3's dispersion, relaxed 32 placings, and has a work of separation of 0.51 J/m² for this one", "FeSe₂ ends, before relaxing and in one cell of its face, in FeSe₂, FeSe₂ at 1.8 Å", "Rb₂Se ends, before relaxing and in one cell of its face, in Rb, Se at 1.2 Å, Rb at 2.3 Å"], "other_endings": [], "bonding": "shortest distance across 2.54 Å (Se–Fe, the film's atom first); contacts within 1.17 times their covalent radii and 0.7 Å of both atoms' shortest: Se–Fe 1.8 per nm² at 2.54 Å, Rb–Se 10.9 per nm² at 3.15–3.96 Å, Rb–Fe 1.8 per nm² at 3.23 Å", "structure": {"cell_A": [[0.0, 5.745, 0.0], [-9.541, 0.0, 0.0], [0.0, 0.0, 53.76]], "symbols": "Fe Se Se Fe Se Se Fe Se Se Fe Se Se Fe Se Se Fe Se Se Fe Se Se Fe Se Se Fe Se Se Fe Se Se Fe Se Se Fe Se Se Fe Se Se Fe Se Se Fe Se Se Fe Se Se Fe Se Se Fe Se Se Fe Se Se Fe Se Se Fe Se Se Fe Se Se Fe Se Se Fe Se Se Fe Se Se Fe Se Se Rb Se Rb Rb Se Rb Rb Se Rb Rb Se Rb Rb Se Rb Rb Se Rb Rb Se Rb Rb Se Rb", "substrate_atoms": 78, "positions_from_the_learned_potential_A": [[-4.77, 5.74, 7.09], [-0.96, 3.68, 6.8], [-3.81, 2.06, 6.8], [-2.38, 2.87, 8.58], [-3.38, 4.96, 8.65], [-1.39, 0.78, 8.65], [-4.77, 5.74, 10.4], [-1.02, 3.62, 10.38], [-3.75, 2.13, 10.38], [-2.39, 2.87, 12.17], [-3.4, 4.99, 12.17], [-1.37, 0.75, 12.17], [-4.77, 0.0, 13.96], [-1.02, 3.62, 13.96], [-3.75, 2.12, 13.96], [-2.39, 2.87, 15.75], [-3.4, 4.99, 15.75], [-1.37, 0.75, 15.75], [-4.77, 0.0, 17.53], [-1.02, 3.62, 17.53], [-3.75, 2.12, 17.53], [-2.39, 2.87, 19.32], [-3.4, 4.99, 19.32], [-1.37, 0.75, 19.32], [-4.77, 0.0, 21.1], [-1.02, 3.62, 21.1], [-3.75, 2.12, 21.1], [-2.39, 2.87, 22.89], [-3.4, 4.99, 22.89], [-1.37, 0.75, 22.89], [-4.77, 0.0, 24.67], [-1.02, 3.62, 24.68], [-3.75, 2.13, 24.69], [-2.37, 2.86, 26.49], [-3.34, 4.97, 26.41], [-1.34, 0.74, 26.49], [-4.79, 0.03, 27.9], [-0.96, 3.6, 28.3], [-3.83, 2.06, 28.23], [-9.54, 5.74, 7.09], [-5.73, 3.68, 6.8], [-8.58, 2.06, 6.8], [-7.15, 2.87, 8.58], [-8.15, 4.96, 8.65], [-6.16, 0.78, 8.65], [-9.54, 5.74, 10.4], [-5.79, 3.62, 10.38], [-8.52, 2.13, 10.38], [-7.16, 2.87, 12.17], [-8.17, 4.99, 12.17], [-6.14, 0.75, 12.17], [0.0, 0.0, 13.96], [-5.79, 3.62, 13.96], [-8.52, 2.12, 13.96], [-7.16, 2.87, 15.75], [-8.17, 4.99, 15.75], [-6.14, 0.75, 15.75], [0.0, 0.0, 17.53], [-5.79, 3.62, 17.53], [-8.52, 2.12, 17.53], [-7.16, 2.87, 19.32], [-8.17, 4.99, 19.32], [-6.14, 0.75, 19.32], [0.0, 0.0, 21.1], [-5.79, 3.62, 21.1], [-8.52, 2.12, 21.1], [-7.16, 2.87, 22.89], [-8.17, 4.99, 22.89], [-6.14, 0.75, 22.89], [-0.0, 5.74, 24.68], [-5.79, 3.63, 24.68], [-8.53, 2.12, 24.67], [-7.18, 2.89, 26.46], [-8.2, 4.98, 26.45], [-6.2, 0.79, 26.38], [-9.5, 5.69, 28.17], [-5.74, 3.75, 28.24], [-8.58, 2.06, 28.2], [-1.12, 2.51, 46.96], [-4.32, 2.51, 45.75], [-2.75, 5.38, 44.53], [-4.27, 2.5, 42.25], [-2.7, 5.38, 41.08], [-1.14, 2.5, 39.91], [-2.68, 5.38, 37.61], [-1.11, 2.51, 36.44], [-4.32, 2.5, 35.27], [-1.01, 2.52, 32.28], [-4.23, 2.41, 32.1], [-3.0, 5.19, 30.53], [-5.89, 5.38, 46.96], [-9.09, 5.38, 45.75], [-7.52, 2.51, 44.53], [-9.04, 5.38, 42.25], [-7.47, 2.51, 41.08], [-5.91, 5.38, 39.91], [-7.45, 2.5, 37.61], [-5.88, 5.38, 36.44], [-9.09, 5.38, 35.27], [-5.84, 5.35, 32.91], [-9.08, 5.47, 30.99], [-7.22, 2.6, 30.94]], "relaxed_positions_A": [[-4.77, 5.74, 7.09], [-0.96, 3.68, 6.8], [-3.81, 2.06, 6.8], [-2.38, 2.87, 8.58], [-3.38, 4.96, 8.65], [-1.39, 0.78, 8.65], [-4.77, 5.74, 10.4], [-1.02, 3.62, 10.38], [-3.75, 2.13, 10.38], [-2.39, 2.87, 12.17], [-3.4, 4.99, 12.17], [-1.37, 0.75, 12.17], [-4.77, 0.0, 13.96], [-1.02, 3.62, 13.96], [-3.75, 2.12, 13.96], [-2.39, 2.87, 15.75], [-3.4, 4.99, 15.75], [-1.37, 0.75, 15.75], [-4.77, 0.0, 17.53], [-1.02, 3.62, 17.53], [-3.75, 2.12, 17.53], [-2.39, 2.87, 19.32], [-3.4, 4.99, 19.32], [-1.37, 0.75, 19.32], [-4.77, 0.0, 21.1], [-1.02, 3.62, 21.1], [-3.75, 2.12, 21.1], [-2.39, 2.87, 22.89], [-3.4, 4.99, 22.89], [-1.37, 0.75, 22.89], [-4.77, 0.0, 24.65], [-1.02, 3.61, 24.69], [-3.74, 2.12, 24.68], [-2.38, 2.85, 26.48], [-3.36, 4.96, 26.38], [-1.34, 0.74, 26.49], [-4.8, 0.03, 27.88], [-0.98, 3.57, 28.31], [-3.81, 2.05, 28.24], [-9.54, 5.74, 7.09], [-5.73, 3.68, 6.8], [-8.58, 2.06, 6.8], [-7.15, 2.87, 8.58], [-8.15, 4.96, 8.65], [-6.16, 0.78, 8.65], [-9.54, 5.74, 10.4], [-5.79, 3.62, 10.38], [-8.52, 2.13, 10.38], [-7.16, 2.87, 12.17], [-8.17, 4.99, 12.17], [-6.14, 0.75, 12.17], [0.0, 0.0, 13.96], [-5.79, 3.62, 13.96], [-8.52, 2.12, 13.96], [-7.16, 2.87, 15.75], [-8.17, 4.99, 15.75], [-6.14, 0.75, 15.75], [0.0, 0.0, 17.53], [-5.79, 3.62, 17.53], [-8.52, 2.12, 17.53], [-7.16, 2.87, 19.32], [-8.17, 4.99, 19.32], [-6.14, 0.75, 19.32], [0.0, 0.0, 21.1], [-5.79, 3.62, 21.1], [-8.52, 2.12, 21.1], [-7.16, 2.87, 22.89], [-8.17, 4.99, 22.89], [-6.14, 0.75, 22.89], [-0.0, 5.74, 24.67], [-5.79, 3.63, 24.67], [-8.53, 2.13, 24.67], [-7.18, 2.89, 26.45], [-8.22, 4.97, 26.46], [-6.2, 0.79, 26.35], [-9.5, 5.69, 28.22], [-5.74, 3.74, 28.25], [-8.56, 2.1, 28.23], [-1.02, 2.53, 47.14], [-4.21, 2.53, 45.93], [-2.65, 5.4, 44.71], [-4.16, 2.52, 42.43], [-2.59, 5.4, 41.26], [-1.03, 2.52, 40.09], [-2.57, 5.39, 37.79], [-1.0, 2.52, 36.62], [-4.21, 2.52, 35.45], [-0.99, 2.54, 32.13], [-4.2, 2.41, 32.24], [-3.03, 5.2, 30.52], [-5.79, 5.4, 47.14], [-8.98, 5.4, 45.93], [-7.42, 2.52, 44.71], [-8.93, 5.39, 42.43], [-7.36, 2.52, 41.26], [-5.8, 5.39, 40.09], [-7.34, 2.52, 37.79], [-5.77, 5.4, 36.62], [-8.98, 5.39, 35.45], [-5.72, 5.35, 33.14], [-9.08, 5.51, 30.72], [-7.17, 2.63, 31.0]], "largest_force_eV_per_A": 0.039}, "notes_on_the_results": {"warnings": ["Alone, the slab of FeSe₂ has states deep in its gap, as a face that isn't fully reconstructed does. Its bare levels, the dipole and the work may therefore be far from a real surface's, and so may the line-up where the crystals hardly bond.", "The joined cell has next to no gap in r²SCAN, so the offsets depend on how the states there are filled.", "The joined cell has rearranged, moving an atom of Se in Rb₂Se by 1.3 Å, and another search could end elsewhere.", "The comparison with measurements had no search of the whole zone, and took every spin–orbit shift from r²SCAN, so it doesn't test how the edges of FeSe₂ are found here."]}, "run_times": ["structure search with the learned potential PET-MAD and D3 (102 atoms): 134 s on 16 vCPUs (AMD EPYC).", "r²SCAN+rVV10 potentials and edges of a bulk crystal in our DFT code, 2 runs (3 to 6 atoms): 5 to 6 s each on 16 vCPUs (AMD EPYC).", "HSE06 band edges of a bulk crystal in our DFT code, 2 runs (3 to 6 atoms): 5 to 12 s each on 16 vCPUs (AMD EPYC).", "r²SCAN+rVV10 relaxation of a slab in our DFT code, 3 runs (24 to 102 atoms): 28 to 313 s each on 16 vCPUs (AMD EPYC).", "r²SCAN+rVV10 single point of a slab in our DFT code, 3 runs (24 to 102 atoms): 14 to 131 s each on 16 vCPUs (AMD EPYC).", "HSE06 band edges of FeSe₂, at listed points and over the zone, in our DFT code (6 atoms): 11 s on 16 vCPUs (AMD EPYC).", "HSE06 band edges of Rb₂Se, at listed points and over the zone, in our DFT code (3 atoms): 12 s on 16 vCPUs (Intel Xeon)."]}